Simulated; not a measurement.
{"formula": "RaCaGdBiO6", "space_group": "C2/c", "property": "magnetic ground state among collinear orders", "method": {"name": "r²SCAN", "program": "dft", "known_error": "On compounds whose moments are Gd's in our tests, it told rightly whether a magnet has a net moment or is an antiferromagnet in 74 of 88, and gave a net moment to 14 of the 68 antiferromagnets."}, "notes": ["The moments are spins alone, and a site's is that within a sphere whose radius is about 0.4 of its atom's shortest bond.", "The values with spin–orbit coupling rest on a further run, with no atom moved and the spins started along c. All the others leave it out.", "Nearly all the compounds of Ra from which the hull is built are copies of like elements' compounds, so a missing competing phase is likelier than usual.", "The gap in r²SCAN is typically 20 to 30% too narrow, by our tests."], "caution": "Some of these results are doubtful; see the notes after them.", "structure": {"cell": {"a": 8.531, "b": 8.494, "c": 8.603, "beta": 90.05}, "sites": [["Ra", "4e", 0, 0.5125, 0.25], ["Ca", "4e", 0, 0.0167, 0.25], ["Gd", "4c", 0.25, 0.25, 0], ["Bi", "4d", 0.25, 0.25, 0.5], ["O", "8f", 0.0116, 0.1972, 0.5575], ["O", "8f", 0.1915, 0.2242, 0.2602], ["O", "8f", 0.2077, 0.4912, 0.4979]], "relaxed_in": "r²SCAN", "starting_structure": "a guess, made by putting other elements into another crystal's structure, with its cell estimated from like compounds, by learned potentials and a fit to DFT's volumes"}, "values": {"magnetic_order": "antiferromagnetic", "kind_of_order_is_decided_in_this_method": false, "net_moment_μB_per_formula_unit": 0.0, "site_moments_μB": {"Gd": [6.82, -6.82]}, "with_spin_orbit": {"sizes_of_spin_moments_μB": {"Gd": 6.79}}, "without_it_on_the_same_k_points": {"sizes_of_spin_moments_μB": {"Gd": 6.82}}, "list_of_orders": [{"order": "spins opposed in all of the Gd–Gd pairs at 6.02 Å and half at 6.05 Å", "energy_meV_per_magnetic_atom": -0.3}, {"order": "spins opposed in half of the Gd–Gd pairs at 6.02 Å and half at 6.05 Å", "energy_meV_per_magnetic_atom": -0.2}, {"order": "the ground state's order (spins opposed in none of the Gd–Gd pairs at 6.02 Å and all at 6.05 Å)", "energy_meV_per_magnetic_atom": -0.2}, {"order": "spins opposed in none of the Gd–Gd pairs at 6.02 Å and half at 6.05 Å", "energy_meV_per_magnetic_atom": -0.1}, {"order": "parallel spins", "energy_meV_per_magnetic_atom": 0}]}, "ground_state": {"method": "r²SCAN", "program": "dft", "energy_above_hull_meV_per_atom": 64}, "notes_on_the_results": {"notes": ["By their coarse meshes of k-points, the list's energies can be several meV off.", "The lowest orders that were compared lie within 1 meV per magnetic atom of each other, so in this method the crystal would order only below about 10 K, if at all, unless other pairs of spins couple more strongly.", "The crystal's relaxation began in space group P-1 with 20 atoms in the primitive cell, and ended within 0.03 Å of the higher symmetry of space group C2/c.", "Another structure of this formula, one built by analogy with a form of BaCaGdBiO₆, in space group P222, lies 10 meV per atom below the crystal.", "The magnetic order is undecided, since the lowest states are too close to rank with confidence. One of them has a net moment of 7.0 μB per formula unit, and the values are for another. Spins are parallel out to 6.02 Å, and opposed in all of the Gd–Gd pairs at 6.05 Å and in none at 8.49 Å. The spins form alternating (001) layers, 4.3 Å apart. With its spins parallel, the net moment is 7.00 μB per formula unit, which counts the spin outside the spheres too.", "No state is clearly lower than this one, of those found from eight collinear starts. The list's distances and energies, per Gd, are from rougher runs with fewer k-points, on the structure relaxed from parallel spins. With the two compared states relaxed and with the full k-points, this state lies 0.1 meV per Gd below parallel spins. The gap depends on the order: in r²SCAN and on the same k-points, another state, with a net moment of 7.0 μB per formula unit, has a gap that is 0.12 eV narrower."]}}